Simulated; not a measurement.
{"formula": "Gd3Mg2Au3Al", "space_group": "Amm2", "property": "orbital make-up of the electronic states", "method": {"name": "r²SCAN, with Löwdin's projections of the states", "program": "our DFT code", "known_error": "In our tests on 61 crystals, our DFT code and VASP agreed within 0.05 eV on a centre and 1 point on a share nine times in ten, but another choice of orbitals often changes a share by 10 to 60% of itself, and typically moves a centre by 0.1 eV, or by 0.3 for an early metal's d and 0.7 for a metal's p."}, "notes": ["Our DFT code projects the states on free atoms' orbitals, made orthogonal by Löwdin's method, and our own script averages over energy, so counts and shares are approximate.", "A shell's centre is the mean energy of the middle 80% of its filled states, over all its element's atoms, and its marks are the means around their 10% and 90% points. Its count includes its share of the bonds, so a formally empty shell has one too.", "r²SCAN puts Gd's filled 4f states about 3 eV too high, and its empty ones too low.", "Energies are from the Fermi level, and states are counted down to −12 eV, or −17 for Gd 5d and Al 3p. A shell may have gaps between its marks, so its centre is a mean and needn't be a level. Weight in a distant band can pull a mark far out, and the centre too.", "Densities of states are of both spins, and are converged to about 5%, except beside narrow peaks and in dips. Those at the Fermi level are averaged over about 0.1 eV, so beside a steep edge they take in its tail.", "The rest of the states lies in shells that aren't named, such as most elements' outer s, or in no orbital, as between the atoms. Most metals' empty p shells aren't projected on, so their neighbours' counts and shares take in part of that weight.", "The d shell of Gd is wide enough to take in part of the neighbours' states, so its weight in the filled states and at the Fermi level can be too high.", "These states are calculated without spin–orbit coupling, which would split Au 5d and Gd 4f.", "The remaining notes are on the crystal's structure and ground state.", "r²SCAN can choose the wrong magnetic order in a metal."], "values": {"filled_shells": {"Gd 5d": {"electrons_per_atom": 2.3, "centre_eV": -2.24, "lower_mark_eV": -5.6, "upper_mark_eV": -0.2}, "Gd 4f": {"electrons_per_atom": 7.0, "centre_eV": -5.63, "lower_mark_eV": -5.7, "upper_mark_eV": -5.3}, "Au 5d": {"electrons_per_atom": 9.6, "centre_eV": -5.23, "lower_mark_eV": -5.8, "upper_mark_eV": -4.7}, "Al 3p": {"electrons_per_atom": 2.6, "centre_eV": -2.58, "lower_mark_eV": -6.0, "upper_mark_eV": -0.3}}, "states_at_the_fermi_level_per_eV_per_atom": 0.63, "mean_states_per_eV_per_atom_in_ranges_from_the_fermi_level": {"−1.5 to 0 eV": 0.54, "−0.3 to 0 eV": 0.65, "0 to 0.3 eV": 0.57, "0 to 1.5 eV": 0.94}, "shares_at_the_fermi_level_percent": {"Gd 5d": 52, "Al 3p": 12, "Au 5d": 4, "Gd 4f": 3, "the rest": 29}, "states_at_the_fermi_level_per_eV_per_atom_of_its_element": {"Gd 5d": 0.98, "Gd 4f": 0.048, "Au 5d": 0.07, "Al 3p": 0.69}}, "structure": {"cell": {"a": 4.104, "b": 13.126, "c": 7.503}, "sites": [["Gd", "2a", 0, 0, 0], ["Gd", "4d", 0, 0.2058, 0.3716], ["Mg", "4e", 0.5, 0.1201, 0.6985], ["Au", "2a", 0, 0, 0.5637], ["Au", "4e", 0.5, 0.1649, 0.0829], ["Al", "2b", 0.5, 0, 0.3337]], "relaxed_in": "r²SCAN", "starting_structure": "a guess, made by putting other elements into another crystal's structure, and relaxing or resizing it with learned potentials"}, "ground_state": {"method": "r²SCAN", "program": "our DFT code", "energy_above_hull_meV_per_atom": 0, "magnetic_order": "antiferromagnetic"}, "notes_on_the_results": {"notes": ["Within 1.5 eV of the Fermi level the density of states, per eV and atom and averaged over about 0.1 eV, is highest (7.13) at the upper end of that range. Within 1.5 eV of the Fermi level it is lowest (0.29) at the lower end of that range."]}, "run_times": {"this_property": ["Our DFT code, r²SCAN single point with density of states (18 atoms, 6×6×6 k-mesh, 10×10×10 k-mesh for the density of states, spin-polarised): 2.2 min on 16 vCPUs (AMD EPYC)."]}}